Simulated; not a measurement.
{"reaction": "Rh(EtCp)(CO) + SiH4 → RhH(EtCp)(SiH3)(CO)", "what": "Oxidative addition in the gas: the metal inserts into the Si–H bond of SiH4.", "abbreviations": {"EtCp": "ethylcyclopentadienyl, C7H9"}, "about": "One reaction of two uncharged molecules in the gas. The first is a precursor for atomic layer or chemical vapour deposition, a fragment of one or the product of its earlier exchanges, and the other a co-reactant, etchant, by-product or radical that it may meet. Such reactions run where doses overlap, and are only analogues of those on a surface. The reaction was listed by rule, so the same pair may react faster in another way, and its molecules may never have been made. Each is taken as a monomer, though some, such as BH3 and many of Al's, dimerise. Formulas show which atoms are joined, and no multiple bonds.", "method": {"program": "PySCF 2.15.1, in Gaussian basis sets with density fitting. Elements beyond Kr have scalar-relativistic core potentials, and lighter ones no relativity.", "search": "The learned potential OrbMol-v2 searched each molecule's shapes, conformers and spins. It sought the path from random guesses with the bonds half made, and by drawing the free molecules together, and followed each saddle down on both sides. Isomers of one complex are taken to interconvert freely.", "structures": "The lowest few forms of each molecule and the lowest path's saddles were relaxed in ωB97X-D3(BJ), in def2-TZVP with def2-SVP on C and H. So were that path's intermediates, and the reactants' complex and the deepest one where the potential binds them by over 34 kJ/mol, in one whole spin. That functional also gave the harmonic vibrations (by finite differences), the dipoles, the Mayer bond orders and the Hirshfeld charges, whose free atoms are spherical, spin-restricted Hartree–Fock ones.", "energies": "Single points on those structures in def2-TZVPD, with no counterpoise correction. ωB97M-V is the main method, and each molecule has the spin that is lowest in it. Open shells are unrestricted, and so is a singlet saddle, pair's complex or molecule with a partly filled d shell, where ωB97X-D3(BJ) finds that lower. Those states were tested for stability only in that functional, from which the others start. The d⁰ molecules of Cr, Ru and Os were tested too, unless a doubt says otherwise, but are taken as open shells only where all four functionals prefer that by 8 kJ/mol or more, since exact exchange favours it. Other singlet molecules are restricted and untested. r²SCAN has no exact exchange, and usually puts barriers too low. Spin–orbit coupling is left out, but for the levels of free O, OH and halogen atoms, which are from separate first-order PBE0 runs in our DFT code.", "thermal_terms": "Ideal gases at 1 bar, of rigid rotors with unscaled harmonic vibrations, each in one conformer. The entropy of modes under about 100 cm⁻¹ is damped by Grimme's formula. All the methods share these terms.", "rates": "Transition-state theory from the free reactants over each saddle, with Eckart's tunnelling. That is in series with their meeting, as hard spheres 5 Å across, and with the products' parting, by detailed balance with such a meeting (or for a single product, with its falling apart at kT/h). They're forward rates, in the limit of high pressure, with any complex in a steady state. An error of 10 kJ/mol changes one eightfold at 300 °C. The shared entropies' error can be tenfold too, and isn't in the spread."}, "known_errors": ["Against measurements on small molecules, ωB97M-V missed three of our five marks. Its reaction enthalpies are off by 7 kJ/mol on average (8%) in 27 cases with no transition metal, which passed, and by 20 (24%) in 14 with one, which missed. Its 16 rates of abstraction are off threefold on average, which passed. Its 12 other rates are off twentyfold, and their changes between like cases by 106%, which missed. The worst are its only two of transition metals: Ti(NMe2)4 with NH3 is ten million times too slow, for no known reason, and Fe(CO)4 with H2, which changes spin, 20,000 times too fast. Its 20 activation energies are off by 7 kJ/mol (42%), which missed. In that order CCSD(T), which lacks that Ti case, is off by 6%, 16%, elevenfold, eightfold and 21%. Four more cases have no calculated rate. Nearly all the rates are of silanes and germanes, and none is of Mo, W, Ru, Rh or Ir, nor of an exchange between centres, a silylation, an addition to an oxo or a transfer of O.", "In 47 random cases with a rate, most of them small, a separate search from other random starts gave one over ten times higher in 1 (2%), by 300,000 times, and over ten times lower in 2.", "DFT refines only the potential's lowest saddle for a stage, unless that fails. "], "molecules": {"Rh(EtCp)(CO)": {"spin": "singlet", "other_spins_over_it_kJ_mol": {"triplet": {"ωB97M-V": 6.3, "PW6B95-D3(BJ)": 6.6, "PBE0-D3(BJ)": 3.0, "r²SCAN-D4": 2.0}}, "charges_e": ["Rh +0.21"], "dipole_D": 2.0, "symmetry_number": 1}, "SiH4": {"spin": "singlet", "reacting_bonds": ["Si–H 1.48 Å, order 0.96"], "charges_e": ["Si +0.29"], "dipole_D": 0.0, "symmetry_number": 12}, "RhH(EtCp)(SiH3)(CO)": {"spin": "singlet", "reacting_bonds": ["Rh–Si 2.31 Å, order 0.88", "Rh–H 1.56 Å, order 0.80"], "charges_e": ["Rh +0.24"], "dipole_D": 3.22, "symmetry_number": 1}}, "the_parted_bond_in_the_product": "Si–H 2.34 Å, order 0.12", "reaction_enthalpy_at_298_K_kJ_mol": {"ωB97M-V": -202.1, "PW6B95-D3(BJ)": -194.5, "PBE0-D3(BJ)": -210.7, "r²SCAN-D4": -219.3, "range": "24.8 kJ/mol, 12% of their mean size", "signs": "agree"}, "of_which_zero_point_kJ_mol": 12.5, "reaction_entropy_at_298_K_J_mol_K": -158.7, "ωB97M-V_reaction_free_energy_at_1_bar_kJ_mol": {"100 °C": -142.7, "200 °C": -126.7, "300 °C": -110.9, "400 °C": -95.3}, "paths": [{"whole_spin": "singlet", "tries": 76, "path": "The lowest found. A lower one may exist.", "stages": [{"no_barrier": "On the potential the free reactants can fall together into the product with no barrier. ωB97X-D3(BJ) single points at 26 places on that approach, from +6 to -226 kJ/mol over those molecules in their lowest spins, show none over 4 kJ/mol, though one between two of them wouldn't show, and that functional and basis tend to bind more than ωB97M-V does."}]}], "rates": {"no_saddle": "The methods enter only by the reaction's free energy, so their agreement says nothing of the rate's error.", "°C": [100, 200, 300, 400], "log10_rate_constant_cm3_per_molecule_and_s": {"hard spheres": [-9.4, -9.3, -9.3, -9.3]}, "ωB97M-V_log10_chance_per_collision": [0.0, 0.0, 0.0, 0.0], "ωB97M-V_limited_at_300_°C_by": "the reactants' meeting, so this is only a ceiling, and the need to line up can make the real rate far lower"}, "doubts": ["A single product has to lose its energy in collisions, so at a reactor's low pressure the rate can be far lower, or the product may fall apart in another way."], "run_times": ["search over shapes, conformers and spins, with the learned potential OrbMol-v2, 3 runs (5 to 24 atoms): 13 to 259 s each on 4 vCPUs (AMD EPYC, Intel Xeon).", "ωB97X-D3(BJ) relaxations and vibrations, and single points in four functionals, in PySCF (19 atoms): 4,053 s on 16 vCPUs (AMD EPYC).", "ωB97X-D3(BJ) relaxations and vibrations, and single points in four functionals, in PySCF (5 atoms): 24 s on 4 vCPUs (AMD EPYC).", "ωB97X-D3(BJ) relaxations and vibrations, and single points in four functionals, in PySCF (24 atoms): 4,865 s on 8 vCPUs (AMD EPYC).", "search for a reaction's path, with the learned potential OrbMol-v2 (24 atoms): 1,056 s on 16 vCPUs (AMD EPYC).", "ωB97X-D3(BJ) single points along a path, in PySCF (24 atoms): 2,275 s on 8 vCPUs (AMD EPYC)."]}